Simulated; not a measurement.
{"material": "F-43m ZnSe(110) on Cmc2₁ Ge₂ON₂(110)", "family": "junctions of semiconductors and insulators", "design": {"substrate": "Ge2ON2", "film": "ZnSe", "fit": 1}, "method": "One abrupt interface between two stoichiometric slabs in vacuum, at 0 K, with the film strained to the substrate. Indices are on the axes of each space group's standard setting. Each crystal was relaxed beforehand in r²SCAN+rVV10 in VASP. The learned potential PET-MAD ranked its faces and endings, and with D3 chose the arrangement, and but for magnetic metals and some other magnets set the film's thinning and inner displacements and each slab's far face, which DFT holds as they are. r²SCAN+rVV10 in our DFT code (PAW, 480 eV, dipole correction) relaxed up to 6 Å on each side of the interface, and the same atoms of each slab alone, for up to three pairs of endings. The values are those of the pair with the highest work of separation less the cost of its two cuts, which is the potential's less what the bare slabs gain in DFT. Band edges are those of the unstrained bulk crystals in HSE06, plus any spin–orbit shift from r²SCAN in VASP, lined up by the atoms' potentials in each slab's middle, and followed to the interface along any field there.", "check_against_measurements": {"summary": "The valence offsets were compared with published measurements on 103 pairs, whatever face was measured, and the conduction offsets on 40, many of them derived from measured gaps. They were 0.91 and 0.93 eV off (root mean square). Half of the valence offsets were within 0.38 eV, but 19 missed by over 1 eV, and the worst by 3.9 eV. Sorted afterwards, those with a face that is said to be made neutral by a partly filled plane, or with a warning of a field, did no better than predicting no change, and those with a gap of over 6 eV were about 1.2 eV off. The work and the dipole are unchecked. About a fifth of the library was added after this comparison: most of its magnets, ordered alloys and semimetals, every crystal of over 24 atoms, and those with Pr, Nd or a noble gas.", "properties": {"valence offset": {"bar": "missed, with a mean error in a change of 0.92 eV, against a bar of 0.35 and 1.76 for predicting no change", "least_change_taken_as_resolved": "0.95 eV"}, "conduction offset": {"bar": "missed, with a mean error in a change of 0.70 eV, against a bar of 0.35 and 1.42 for predicting no change", "least_change_taken_as_resolved": "0.95 eV"}}}, "known_limit": "Our DFT code often warns that a k-mesh, which is shifted off Γ, lacks the crystal's symmetry. For 107 bulk crystals with that warning, the HSE06 gaps were within 0.1 eV of VASP's. Its effect on the slabs is untested.", "warnings": ["Nothing tests how far the two crystals would react in time, or whether this interface could be grown. Other faces, endings or oxygen contents can give very different values."], "substrate": {"formula": "Ge2ON2", "space_group": "Cmc2_1", "lattice_lengths_A": [9.301, 5.747, 5.109], "face": "(110)", "cells_in_the_ending": 1, "outer_planes_before_relaxing": "GeN, O at 0.4 Å, GeN at 1.4 Å, GeN at 1.9 Å", "on_the_relaxed_bare_face": "each element's outermost atom lies at a depth of 0.0 Å for N, 0.4 Å for Ge and 0.4 Å for O", "hse06_gap_eV": 4.46, "r2scan_rvv10_gap_without_spin_orbit_coupling_eV": 3.38, "spin_orbit_coupling_included": true, "bare_ionisation_energy_eV": 7.93, "bare_electron_affinity_eV": 3.47}, "film": {"formula": "ZnSe", "space_group": "F-43m", "lattice_lengths_A": [5.645, 5.645, 5.645], "face": "(110)", "cells_in_the_ending": 1, "outer_planes_before_relaxing": "ZnSe, ZnSe at 2.0 Å", "on_the_relaxed_bare_face": "each element's outermost atom lies at a depth of 0.0 Å for Se and 0.7 Å for Zn", "note": "The lattice lengths are the unstrained crystal's, and the bare levels the strained film's.", "hse06_gap_eV": 2.34, "r2scan_rvv10_gap_without_spin_orbit_coupling_eV": 1.87, "spin_orbit_coupling_included": true, "bare_ionisation_energy_eV": 6.15, "bare_electron_affinity_eV": 3.81}, "fit": "4 cells of ZnSe(110) on 3 of Ge₂ON₂(110), with [001] along [1-10], in 83.8 Å² and 200 atoms; the film is strained by −3.1% and −4.0% in the plane and +2.8% along its normal", "values": {"valence_offset_eV": 1.1, "conduction_offset_eV": -1.02, "work_of_separation_J_per_m2": 0.6, "shortest_distance_across_A": 1.96, "interface_dipole_eV": -0.67, "alignment": "straddling (type I), with the lower conduction edge in ZnSe and the higher valence edge in ZnSe"}, "standard_errors": {}, "definitions": {"valence_offset_eV": "The film's valence edge less the substrate's.", "conduction_offset_eV": "The film's conduction edge less the substrate's.", "work_of_separation_J_per_m2": "The energy to part the interface into two relaxed slabs, with the film still strained.", "shortest_distance_across_A": "The shortest distance between an atom of the substrate and one of the film.", "interface_dipole_eV": "How far joining raises the film's levels against the substrate's, from where a common vacuum level puts them."}, "search": ["the learned potential PET-MAD, with D3's dispersion, relaxed 32 placings, and has a work of separation of 0.56 J/m² for this one", "Ge₂ON₂ ends, before relaxing and in one cell of its face, in GeN, O at 0.4 Å, GeN at 1.4 Å, GeN at 1.9 Å", "ZnSe ends, before relaxing and in one cell of its face, in ZnSe, ZnSe at 2.0 Å"], "other_endings": [], "bonding": "shortest distance across 1.96 Å (Zn–N, the film's atom first); contacts within 1.17 times their covalent radii and 0.7 Å of both atoms' shortest: Zn–N 3.6 per nm² at 1.96–1.99 Å, Se–Ge 3.6 per nm² at 2.41–2.65 Å", "structure": {"cell_A": [[0.0, 5.467, 0.0], [-15.327, 0.0, 0.0], [0.0, 0.0, 51.84]], "symbols": "N Ge O N Ge Ge N O Ge N N Ge O N Ge Ge N O Ge N N Ge O N Ge Ge N O Ge N N Ge O N Ge Ge N O Ge N N Ge O N Ge Ge N O Ge N N Ge O N Ge Ge N O Ge N N Ge O N Ge Ge N O Ge N N Ge O N Ge Ge N O Ge N N Ge O N Ge Ge N O Ge N N Ge O N Ge Ge N O Ge N N Ge O N Ge Ge N O Ge N N Ge O N Ge Ge N O Ge N Zn Se Zn Se Zn Se Zn Se Zn Se Zn Se Zn Se Zn Se Zn Se Zn Se Zn Se Zn Se Zn Se Zn Se Zn Se Zn Se Zn Se Zn Se Zn Se Zn Se Zn Se Zn Se Zn Se Zn Se Zn Se Zn Se Zn Se Zn Se Zn Se Zn Se Zn Se Zn Se Zn Se Zn Se Zn Se Zn Se Zn Se Zn Se Zn Se Zn Se", "substrate_atoms": 120, "positions_from_the_learned_potential_A": [[-9.48, 2.43, 6.53], [-7.86, 2.77, 6.96], [-7.14, 4.34, 6.97], [-6.87, 1.56, 7.81], [-10.17, 1.74, 8.04], [-7.64, 5.45, 8.28], [-9.44, 0.11, 8.54], [-9.84, 2.78, 9.45], [-10.2, 4.46, 9.79], [-6.89, 4.81, 9.81], [-9.44, 4.81, 11.42], [-7.65, 5.13, 11.45], [-7.2, 1.32, 11.85], [-6.89, 4.02, 12.69], [-10.2, 4.19, 12.97], [-7.65, 2.42, 13.15], [-9.44, 2.59, 13.43], [-9.76, 5.3, 14.27], [-10.2, 1.48, 14.67], [-6.89, 1.81, 14.7], [-9.44, 1.79, 16.31], [-7.65, 2.11, 16.34], [-7.2, 3.77, 16.74], [-6.89, 1.0, 17.58], [-10.2, 1.17, 17.86], [-7.65, 4.87, 18.04], [-9.44, 5.04, 18.32], [-9.76, 2.27, 19.16], [-10.2, 3.93, 19.56], [-6.87, 4.28, 19.59], [-9.41, 4.23, 21.18], [-7.63, 4.6, 21.21], [-7.19, 0.78, 21.66], [-6.88, 3.5, 22.45], [-10.2, 3.58, 22.69], [-7.67, 1.92, 22.92], [-9.46, 1.97, 23.17], [-9.73, 4.66, 23.99], [-10.28, 0.81, 24.33], [-7.01, 1.53, 24.54], [-4.37, 2.43, 6.53], [-2.75, 2.77, 6.96], [-2.03, 4.34, 6.97], [-1.76, 1.56, 7.81], [-5.06, 1.74, 8.04], [-2.54, 5.45, 8.28], [-4.33, 0.11, 8.54], [-4.73, 2.78, 9.45], [-5.09, 4.46, 9.79], [-1.78, 4.81, 9.81], [-4.33, 4.81, 11.42], [-2.54, 5.13, 11.45], [-2.09, 1.32, 11.85], [-1.78, 4.02, 12.69], [-5.09, 4.19, 12.97], [-2.54, 2.42, 13.15], [-4.33, 2.59, 13.43], [-4.65, 5.3, 14.27], [-5.09, 1.48, 14.67], [-1.78, 1.81, 14.7], [-4.33, 1.79, 16.31], [-2.54, 2.11, 16.34], [-2.09, 3.77, 16.74], [-1.78, 1.0, 17.58], [-5.09, 1.17, 17.86], [-2.54, 4.87, 18.04], [-4.33, 5.04, 18.32], [-4.65, 2.27, 19.16], [-5.09, 3.93, 19.56], [-1.77, 4.31, 19.62], [-4.33, 4.17, 21.22], [-2.54, 4.54, 21.27], [-2.22, 0.69, 21.88], [-1.77, 3.39, 22.44], [-5.09, 3.63, 22.79], [-2.49, 1.86, 23.18], [-4.29, 2.12, 23.54], [-4.68, 4.85, 24.0], [-5.34, 0.92, 24.44], [-1.47, 1.58, 24.64], [-14.59, 2.43, 6.53], [-12.97, 2.77, 6.96], [-12.25, 4.34, 6.97], [-11.97, 1.56, 7.81], [-15.28, 1.74, 8.04], [-12.75, 5.45, 8.28], [-14.55, 0.11, 8.54], [-14.95, 2.78, 9.45], [-15.31, 4.46, 9.79], [-11.99, 4.81, 9.81], [-14.55, 4.81, 11.42], [-12.76, 5.13, 11.45], [-12.31, 1.32, 11.85], [-12.0, 4.02, 12.69], [-15.31, 4.19, 12.97], [-12.76, 2.42, 13.15], [-14.55, 2.59, 13.43], [-14.87, 5.3, 14.27], [-15.31, 1.48, 14.67], [-12.0, 1.81, 14.7], [-14.55, 1.79, 16.31], [-12.76, 2.11, 16.34], [-12.31, 3.77, 16.74], [-12.0, 1.0, 17.58], [-15.31, 1.17, 17.86], [-12.76, 4.87, 18.04], [-14.55, 5.04, 18.32], [-14.87, 2.27, 19.16], [-15.31, 3.93, 19.56], [-11.99, 4.24, 19.57], [-14.54, 4.22, 21.19], [-12.76, 4.57, 21.19], [-12.27, 0.75, 21.57], [-11.98, 3.47, 22.42], [-15.31, 3.5, 22.7], [-12.69, 1.85, 22.88], [-14.47, 1.92, 23.11], [-14.88, 4.58, 24.01], [-15.21, 0.8, 24.34], [-11.97, 1.37, 24.44], [-6.36, 4.04, 44.62], [-8.27, 2.88, 45.31], [-4.43, 1.75, 43.15], [-6.35, 0.3, 43.0], [-6.35, 4.45, 40.96], [-4.43, 3.0, 41.03], [-4.43, 1.74, 38.95], [-6.35, 0.31, 38.95], [-6.35, 4.47, 36.9], [-4.43, 3.04, 36.9], [-4.43, 1.74, 34.84], [-6.35, 0.31, 34.84], [-6.35, 4.47, 32.79], [-4.43, 3.04, 32.79], [-4.44, 1.62, 30.91], [-6.42, 0.34, 30.83], [-6.32, 4.36, 28.96], [-4.39, 2.97, 28.97], [-4.33, 1.18, 27.5], [-6.17, 5.38, 26.79], [-10.19, 4.04, 44.62], [-12.1, 2.88, 45.31], [-8.27, 1.75, 43.15], [-10.18, 0.3, 43.0], [-10.18, 4.45, 40.96], [-8.27, 3.0, 41.03], [-8.26, 1.74, 38.95], [-10.18, 0.31, 38.95], [-10.18, 4.47, 36.9], [-8.26, 3.04, 36.9], [-8.26, 1.74, 34.84], [-10.18, 0.31, 34.84], [-10.18, 4.47, 32.79], [-8.26, 3.04, 32.79], [-8.34, 1.81, 30.67], [-10.21, 0.31, 30.65], [-10.1, 4.47, 28.54], [-8.19, 3.01, 28.54], [-7.78, 1.62, 26.37], [-9.99, 0.75, 26.72], [-14.02, 4.04, 44.62], [-0.61, 2.88, 45.31], [-12.1, 1.75, 43.15], [-14.01, 0.3, 43.0], [-14.01, 4.45, 40.96], [-12.1, 3.0, 41.03], [-12.1, 1.74, 38.95], [-14.01, 0.31, 38.95], [-14.01, 4.47, 36.9], [-12.1, 3.04, 36.9], [-12.1, 1.74, 34.84], [-14.01, 0.31, 34.84], [-14.01, 4.47, 32.79], [-12.1, 3.04, 32.79], [-12.11, 1.84, 30.59], [-13.97, 0.29, 30.66], [-14.12, 4.52, 28.5], [-12.13, 3.18, 28.44], [-12.25, 1.84, 26.32], [-14.33, 0.71, 26.63], [-2.52, 4.04, 44.62], [-4.44, 2.88, 45.31], [-0.6, 1.75, 43.15], [-2.52, 0.3, 43.0], [-2.52, 4.45, 40.96], [-0.6, 3.0, 41.03], [-0.6, 1.74, 38.95], [-2.52, 0.31, 38.95], [-2.52, 4.47, 36.9], [-0.6, 3.04, 36.9], [-0.6, 1.74, 34.84], [-2.52, 0.31, 34.84], [-2.52, 4.47, 32.79], [-0.6, 3.04, 32.79], [-0.52, 1.76, 30.73], [-2.46, 0.35, 30.86], [-2.48, 4.44, 28.95], [-0.65, 3.0, 28.66], [-1.3, 1.79, 26.6], [-2.62, 5.29, 26.78]], "relaxed_positions_A": [[-9.48, 2.43, 6.53], [-7.86, 2.77, 6.96], [-7.14, 4.34, 6.97], [-6.87, 1.56, 7.81], [-10.17, 1.74, 8.04], [-7.64, 5.45, 8.28], [-9.44, 0.11, 8.54], [-9.84, 2.78, 9.45], [-10.2, 4.46, 9.79], [-6.89, 4.81, 9.81], [-9.44, 4.81, 11.42], [-7.65, 5.13, 11.45], [-7.2, 1.32, 11.85], [-6.89, 4.02, 12.69], [-10.2, 4.19, 12.97], [-7.65, 2.42, 13.15], [-9.44, 2.59, 13.43], [-9.76, 5.3, 14.27], [-10.2, 1.48, 14.67], [-6.89, 1.81, 14.7], [-9.44, 1.79, 16.31], [-7.65, 2.11, 16.34], [-7.2, 3.77, 16.74], [-6.89, 1.0, 17.58], [-10.2, 1.17, 17.86], [-7.65, 4.87, 18.04], [-9.44, 5.04, 18.32], [-9.76, 2.27, 19.16], [-10.2, 3.93, 19.56], [-6.88, 4.28, 19.59], [-9.41, 4.23, 21.18], [-7.63, 4.6, 21.22], [-7.17, 0.77, 21.67], [-6.88, 3.49, 22.45], [-10.21, 3.57, 22.69], [-7.68, 1.91, 22.92], [-9.47, 1.96, 23.16], [-9.7, 4.65, 23.98], [-10.27, 0.8, 24.33], [-7.02, 1.52, 24.54], [-4.37, 2.43, 6.53], [-2.75, 2.77, 6.96], [-2.03, 4.34, 6.97], [-1.76, 1.56, 7.81], [-5.06, 1.74, 8.04], [-2.54, 5.45, 8.28], [-4.33, 0.11, 8.54], [-4.73, 2.78, 9.45], [-5.09, 4.46, 9.79], [-1.78, 4.81, 9.81], [-4.33, 4.81, 11.42], [-2.54, 5.13, 11.45], [-2.09, 1.32, 11.85], [-1.78, 4.02, 12.69], [-5.09, 4.19, 12.97], [-2.54, 2.42, 13.15], [-4.33, 2.59, 13.43], [-4.65, 5.3, 14.27], [-5.09, 1.48, 14.67], [-1.78, 1.81, 14.7], [-4.33, 1.79, 16.31], [-2.54, 2.11, 16.34], [-2.09, 3.77, 16.74], [-1.78, 1.0, 17.58], [-5.09, 1.17, 17.86], [-2.54, 4.87, 18.04], [-4.33, 5.04, 18.32], [-4.65, 2.27, 19.16], [-5.09, 3.93, 19.56], [-1.77, 4.32, 19.62], [-4.33, 4.16, 21.22], [-2.54, 4.54, 21.28], [-2.2, 0.7, 21.87], [-1.77, 3.39, 22.45], [-5.09, 3.61, 22.79], [-2.49, 1.86, 23.18], [-4.3, 2.1, 23.53], [-4.67, 4.84, 23.99], [-5.34, 0.9, 24.45], [-1.48, 1.56, 24.64], [-14.59, 2.43, 6.53], [-12.97, 2.77, 6.96], [-12.25, 4.34, 6.97], [-11.97, 1.56, 7.81], [-15.28, 1.74, 8.04], [-12.75, 5.45, 8.28], [-14.55, 0.11, 8.54], [-14.95, 2.78, 9.45], [-15.31, 4.46, 9.79], [-11.99, 4.81, 9.81], [-14.55, 4.81, 11.42], [-12.76, 5.13, 11.45], [-12.31, 1.32, 11.85], [-12.0, 4.02, 12.69], [-15.31, 4.19, 12.97], [-12.76, 2.42, 13.15], [-14.55, 2.59, 13.43], [-14.87, 5.3, 14.27], [-15.31, 1.48, 14.67], [-12.0, 1.81, 14.7], [-14.55, 1.79, 16.31], [-12.76, 2.11, 16.34], [-12.31, 3.77, 16.74], [-12.0, 1.0, 17.58], [-15.31, 1.17, 17.86], [-12.76, 4.87, 18.04], [-14.55, 5.04, 18.32], [-14.87, 2.27, 19.16], [-15.31, 3.93, 19.56], [-11.99, 4.24, 19.57], [-14.55, 4.21, 21.19], [-12.76, 4.57, 21.2], [-12.26, 0.74, 21.57], [-11.99, 3.47, 22.42], [-15.31, 3.49, 22.7], [-12.69, 1.84, 22.89], [-14.48, 1.91, 23.11], [-14.86, 4.58, 24.01], [-15.21, 0.79, 24.35], [-11.96, 1.34, 24.45], [-6.35, 4.04, 44.64], [-8.27, 2.88, 45.33], [-4.43, 1.75, 43.17], [-6.35, 0.3, 43.02], [-6.34, 4.45, 40.98], [-4.43, 3.0, 41.05], [-4.43, 1.74, 38.97], [-6.35, 0.31, 38.97], [-6.35, 4.48, 36.91], [-4.43, 3.04, 36.91], [-4.43, 1.74, 34.86], [-6.35, 0.31, 34.86], [-6.35, 4.48, 32.81], [-4.43, 3.04, 32.81], [-4.44, 1.63, 30.92], [-6.42, 0.34, 30.84], [-6.31, 4.34, 28.98], [-4.38, 2.96, 28.98], [-4.3, 1.17, 27.51], [-6.15, 5.38, 26.78], [-10.18, 4.04, 44.64], [-12.1, 2.88, 45.33], [-8.26, 1.75, 43.17], [-10.18, 0.3, 43.02], [-10.18, 4.45, 40.98], [-8.26, 3.0, 41.05], [-8.26, 1.74, 38.97], [-10.18, 0.31, 38.97], [-10.18, 4.48, 36.91], [-8.26, 3.04, 36.91], [-8.26, 1.74, 34.86], [-10.18, 0.31, 34.86], [-10.18, 4.48, 32.81], [-8.26, 3.04, 32.81], [-8.34, 1.81, 30.68], [-10.21, 0.3, 30.66], [-10.11, 4.47, 28.55], [-8.19, 3.0, 28.54], [-7.76, 1.62, 26.37], [-9.98, 0.72, 26.72], [-14.02, 4.04, 44.64], [-0.6, 2.88, 45.33], [-12.1, 1.75, 43.17], [-14.01, 0.3, 43.02], [-14.01, 4.45, 40.98], [-12.09, 3.0, 41.05], [-12.09, 1.74, 38.97], [-14.01, 0.31, 38.97], [-14.01, 4.48, 36.91], [-12.09, 3.04, 36.91], [-12.09, 1.74, 34.86], [-14.01, 0.31, 34.86], [-14.01, 4.48, 32.81], [-12.09, 3.04, 32.81], [-12.11, 1.84, 30.6], [-13.97, 0.28, 30.67], [-14.13, 4.52, 28.5], [-12.13, 3.17, 28.44], [-12.23, 1.8, 26.33], [-14.33, 0.7, 26.64], [-2.52, 4.04, 44.64], [-4.44, 2.88, 45.33], [-0.6, 1.75, 43.17], [-2.52, 0.3, 43.02], [-2.51, 4.45, 40.98], [-0.6, 3.0, 41.05], [-0.6, 1.74, 38.97], [-2.51, 0.31, 38.97], [-2.51, 4.48, 36.91], [-0.6, 3.04, 36.91], [-0.6, 1.74, 34.86], [-2.51, 0.31, 34.86], [-2.51, 4.48, 32.81], [-0.6, 3.04, 32.81], [-0.51, 1.76, 30.75], [-2.45, 0.35, 30.88], [-2.48, 4.46, 28.95], [-0.65, 3.0, 28.67], [-1.32, 1.79, 26.62], [-2.61, 5.26, 26.76]], "largest_force_eV_per_A": 0.031}, "run_times": ["structure search with the learned potential PET-MAD and D3 (200 atoms): 699 s on 16 vCPUs (AMD EPYC).", "r²SCAN+rVV10 potentials and edges of a bulk crystal in our DFT code, 2 runs (2 to 10 atoms): 5 s each on 16 vCPUs (AMD EPYC, Intel Xeon).", "HSE06 band edges of a bulk crystal in our DFT code, 2 runs (2 to 10 atoms): 6 to 33 s each on 16 vCPUs (AMD EPYC).", "r²SCAN+rVV10 relaxation of a slab in our DFT code, 3 runs (80 to 200 atoms): 73 to 635 s each on 16 vCPUs (AMD EPYC).", "r²SCAN+rVV10 single point of a slab in our DFT code, 3 runs (80 to 200 atoms): 52 to 411 s each on 16 vCPUs (AMD EPYC)."]}